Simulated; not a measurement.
{"formula": "CaPd4In6", "space_group": "P-6m2", "property": "plasma frequency and Fermi velocity", "method": {"name": "r²SCAN", "program": "The DFT code and BoltzTraP2 26.3.1", "known_error": "In our tests on 28 metals, its plasma frequencies missed the measured ones by 13% in the median and were mostly too high, most of all in the magnets Fe and FeSn, at 1.7 and 2.6 times the measured."}, "notes": ["BoltzTraP2 interpolated the bands from 528 irreducible k-points. The sums over the Fermi surface are at 300 K, without spin–orbit coupling. The plasma frequency is Drude's, unscreened. All electrons are taken to have one mean free path λ, which isn't calculated. Correlations that make electrons heavier are left out."], "values": {"plasma_frequency_eV": 5.27, "rms_fermi_velocity_1e5_m_per_s": 8.07, "resistivity_times_mean_free_path_1e-16_ohm_m2": 15.2, "lowest_plasma_frequency_eV": 4.37, "highest_plasma_frequency_eV": 6.72, "resistivity_times_mean_free_path_along_best_axis_1e-16_ohm_m2": 10.2, "resistivity_times_mean_free_path_along_worst_axis_1e-16_ohm_m2": 20.0}, "structure": {"cell": {"a": 7.822, "c": 4.324}, "sites": [["Ca", "1a", 0, 0, 0], ["Pd", "1c", "1/3", "2/3", 0], ["Pd", "3k", 0.7931, 0.2069, 0.5], ["In", "3j", 0.534, 0.466, 0], ["In", "3k", 0.1942, 0.8058, 0.5]], "relaxed_in": "r²SCAN", "starting_structure": "a guess, made by putting other elements into a known structure and scaling its cell"}, "ground_state": {"method": "r²SCAN", "program": "dft", "energy_above_hull_meV_per_atom": 49, "magnetic_order": "none"}, "notes_on_the_results": {"notes": ["The plasma frequency is 4.37 eV in the ab plane and 6.72 along c, with a root mean square of 5.27. On their own k-mesh, these sums have 0.34 states per eV and atom at the Fermi level.", "The resistivity times λ is 20.0 × 10⁻¹⁶ Ω m² in the ab plane and 10.2 along c, with a harmonic mean of 15.2."]}, "run_times": {"this_property": ["r²SCAN single point with band energies (11 atoms, 225 k-points, bands at 42 k-points): 39 s on 4 vCPUs (Intel Xeon).", "r²SCAN single point with band energies, 6 runs (11 atoms, 225 k-points): from 19 s (bands at 528 k-points) to 50 s (bands at 320 k-points) on 16 vCPUs, summing to 3.7 min.", "BoltzTraP2, band interpolation and Boltzmann transport, 4 runs (11 atoms, 7 bands): from 10 s (96 irreducible k-points) to 13 s (42 irreducible k-points) on 4 vCPUs (AMD EPYC), summing to 44 s.", "Together these used 64 vCPU-minutes."]}}